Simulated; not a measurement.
{"material": "R-3m RbTmO₂(0001) on P2₁3 ZrOS(100)", "family": "junctions of semiconductors and insulators", "design": {"substrate": "ZrOS", "film": "RbTmO2", "fit": 1}, "method": "One abrupt interface between two stoichiometric slabs in vacuum, at 0 K, with the film strained to the substrate. Indices are on the axes of each space group's standard setting. Each crystal was relaxed beforehand in r²SCAN+rVV10 in VASP. The learned potential PET-MAD ranked its faces and endings, and with D3 chose the arrangement, and but for magnetic metals and some other magnets set the film's thinning and inner displacements and each slab's far face, which DFT holds as they are. r²SCAN+rVV10 in our DFT code (PAW, 480 eV, dipole correction) relaxed up to 6 Å on each side of the interface, and the same atoms of each slab alone, for up to three pairs of endings. The values are those of the pair with the highest work of separation less the cost of its two cuts, which is the potential's less what the bare slabs gain in DFT. Band edges are those of the unstrained bulk crystals in HSE06, plus any spin–orbit shift from r²SCAN in VASP, lined up by the atoms' potentials in each slab's middle, and followed to the interface along any field there.", "check_against_measurements": {"summary": "The valence offsets were compared with published measurements on 103 pairs, whatever face was measured, and the conduction offsets on 40, many of them derived from measured gaps. They were 0.91 and 0.93 eV off (root mean square). Half of the valence offsets were within 0.38 eV, but 19 missed by over 1 eV, and the worst by 3.9 eV. Sorted afterwards, those with a face that is said to be made neutral by a partly filled plane, or with a warning of a field, did no better than predicting no change, and those with a gap of over 6 eV were about 1.2 eV off. The work and the dipole are unchecked. About a fifth of the library was added after this comparison: most of its magnets, ordered alloys and semimetals, every crystal of over 24 atoms, and those with Pr, Nd or a noble gas.", "properties": {"valence offset": {"bar": "missed, with a mean error in a change of 0.92 eV, against a bar of 0.35 and 1.76 for predicting no change", "least_change_taken_as_resolved": "0.95 eV"}, "conduction offset": {"bar": "missed, with a mean error in a change of 0.70 eV, against a bar of 0.35 and 1.42 for predicting no change", "least_change_taken_as_resolved": "0.95 eV"}}}, "known_limit": "Where our DFT code holds a lanthanide's 4f shell in the core, it uses pslibrary's PAW files with an added f projector. That projector was set by agreement with VASP, so a repeat in VASP isn't wholly independent.", "warnings": ["The 4f electrons of Tm are held in the core, as for a trivalent atom, by pslibrary's PAW files with an added f projector that was set by agreement with VASP.", "Nothing tests how far the two crystals would react in time, or whether this interface could be grown. Other faces, endings or oxygen contents can give very different values."], "caution": "Some of these results are doubtful; see the notes after them.", "substrate": {"formula": "ZrOS", "space_group": "P2_13", "lattice_lengths_A": [5.708, 5.708, 5.708], "face": "(100)", "cells_in_the_ending": 1, "outer_planes_before_relaxing": "Zr, OS at 0.5 Å, OS at 1.5 Å, Zr at 2.0 Å", "on_the_relaxed_bare_face": "each element's outermost atom lies at a depth of 0.0 Å for O, 0.1 Å for S and 0.2 Å for Zr", "hse06_gap_eV": 3.48, "r2scan_rvv10_gap_without_spin_orbit_coupling_eV": 2.82, "spin_orbit_coupling_included": true, "bare_ionisation_energy_eV": 5.62, "bare_electron_affinity_eV": 2.14}, "film": {"formula": "RbTmO2", "space_group": "R-3m", "lattice_lengths_A": [3.403, 3.403, 19.381], "face": "(0001)", "cells_in_the_ending": 2, "outer_planes_before_relaxing": "Rb, O₂ at 2.1 Å", "on_the_relaxed_bare_face": "each element's outermost atom lies at a depth of 0.0 Å for Rb, 1.8 Å for O and 2.9 Å for Tm", "note": "The lattice lengths are the unstrained crystal's, and the bare levels the strained film's.", "hse06_gap_eV": 5.12, "r2scan_rvv10_gap_without_spin_orbit_coupling_eV": 4.12, "spin_orbit_coupling_included": true, "bare_ionisation_energy_eV": 2.04, "bare_electron_affinity_eV": -3.08}, "fit": "10 cells of RbTmO₂(0001) on 3 of ZrOS(100), with [1-100] along [010], in 97.7 Å² and 246 atoms; the film is strained by +0.6% and −3.2% in the plane and +0.7% along its normal", "values": {"valence_offset_eV": 1.61, "conduction_offset_eV": 3.25, "work_of_separation_J_per_m2": 0.5, "shortest_distance_across_A": 2.7, "interface_dipole_eV": -1.96, "alignment": "staggered (type II), with the lower conduction edge in ZrOS and the higher valence edge in RbTmO₂"}, "standard_errors": {"work_of_separation_J_per_m2": 0.07, "valence_offset_eV": 0.34, "conduction_offset_eV": 0.34, "interface_dipole_eV": 0.71, "shortest_distance_across_A": 0.21}, "definitions": {"valence_offset_eV": "The film's valence edge less the substrate's.", "conduction_offset_eV": "The film's conduction edge less the substrate's.", "work_of_separation_J_per_m2": "The energy to part the interface into two relaxed slabs, with the film still strained.", "shortest_distance_across_A": "The shortest distance between an atom of the substrate and one of the film.", "interface_dipole_eV": "How far joining raises the film's levels against the substrate's, from where a common vacuum level puts them.", "standard_errors": "Rough allowances for tied endings, a field in a slab, charge in r²SCAN's bands or a semimetal's gap on the k-mesh. They aren't statistical, and leave out the method's own error."}, "search": ["the learned potential PET-MAD, with D3's dispersion, relaxed 48 placings of 3 pairs of endings, and has a work of separation of 0.68 J/m² for this one", "ZrOS ends, before relaxing and in one cell of its face, in Zr, OS at 0.5 Å, OS at 1.5 Å, Zr at 2.0 Å", "RbTmO₂(0001) is made neutral by a partly filled outer plane, and ends, before relaxing and in 2 cells of its face, in Rb, O₂ at 2.1 Å", "the potential has no spin, and was given Y in place of Tm"], "other_endings": ["in the same DFT with ZrOS ending in S, O at 1.0 Å, Zr at 1.5 Å, Zr at 2.3 Å, which ranks 0.01 J/m² behind: valence offset +2.30 eV, conduction offset +3.93 eV, dipole −3.39 eV and work of separation 0.37 J/m², with a bare ionisation energy of 7.72 eV for ZrOS and Rb–O nearest across (its joined cell's furthest atom, of Rb, moved 2.13 Å; less sure, for next to no gap in the joined cell, states deep in a bare slab's gap, a rearranged joined cell and a rearranged bare slab)", "in the same DFT with ZrOS ending in OS, Zr at 0.5 Å, Zr at 1.4 Å, OS at 1.9 Å, which ranks 0.07 J/m² behind: valence offset +2.24 eV, conduction offset +3.88 eV, dipole −2.62 eV and work of separation 0.32 J/m², with a bare ionisation energy of 6.90 eV for ZrOS and Rb–O nearest across (its joined cell's furthest atom, of Zr, moved 0.51 Å; less sure, for next to no gap in the joined cell, states deep in a bare slab's gap and a rearranged bare slab)", "another pair of endings ties with the first, in this ranking or in the potential's alone, so its values could have come first"], "bonding": "shortest distance across 2.70 Å (Rb–O, the film's atom first); contacts within 1.17 times their covalent radii and 0.7 Å of both atoms' shortest: Rb–O 4.1 per nm² at 2.70–3.00 Å, Rb–S 6.1 per nm² at 3.16–3.59 Å, Rb–Zr 4.1 per nm² at 3.62–4.14 Å", "structure": {"cell_A": [[5.708, 0.0, 0.0], [0.0, 17.124, 0.0], [0.0, 0.0, 53.76]], "symbols": "Zr O S S O Zr Zr O S S O Zr Zr O S S O Zr Zr O S S O Zr Zr O S S O Zr Zr O S S O Zr Zr O S S O Zr Zr O S S O Zr Zr O S S O Zr Zr O S S O Zr Zr O S S O Zr Zr O S S O Zr Zr O S S O Zr Zr O S S O Zr Zr O S S O Zr Zr O S S O Zr Zr O S S O Zr Zr O S S O Zr Zr O S S O Zr Zr O S S O Zr Zr O S S O Zr Rb O O Tm Tm O O Rb Rb O O Tm Tm O O Rb Rb O O Tm Tm O O Rb Rb O O Tm Tm O O Rb Rb O O Tm Tm O O Rb Rb O O Tm Tm O O Rb Rb O O Tm Tm O O Rb Rb O O Tm Tm O O Rb Rb O O Tm Tm O O Rb Rb O O Tm Tm O O Rb Rb O O Tm Tm O O Rb Rb O O Tm Tm O O Rb Rb O O Tm Tm O O Rb Rb O O Tm Tm O O Rb Rb O O Tm Tm O O Rb", "substrate_atoms": 126, "positions_from_the_learned_potential_A": [[4.85, 1.41, 7.18], [0.84, 0.58, 7.01], [3.43, 5.13, 7.11], [0.43, 3.29, 8.11], [3.29, 2.33, 8.16], [1.88, 0.96, 8.65], [3.89, 3.85, 9.42], [2.34, 5.13, 9.95], [5.21, 0.5, 9.87], [2.39, 2.36, 10.97], [5.17, 3.42, 11.02], [1.05, 4.66, 11.49], [4.69, 1.83, 12.27], [0.54, 0.54, 12.76], [3.33, 5.24, 12.82], [0.47, 3.33, 13.77], [3.39, 2.31, 13.84], [1.83, 1.02, 14.32], [3.88, 3.88, 15.13], [2.31, 5.17, 15.61], [5.24, 0.47, 15.68], [2.38, 2.38, 16.62], [5.17, 3.39, 16.69], [1.02, 4.69, 17.17], [4.69, 1.83, 17.98], [0.54, 0.54, 18.46], [3.33, 5.24, 18.53], [0.47, 3.33, 19.48], [3.39, 2.31, 19.54], [1.83, 1.02, 20.03], [3.92, 3.9, 20.78], [2.33, 5.14, 21.31], [5.25, 0.49, 21.35], [2.37, 2.35, 22.47], [5.2, 3.45, 22.37], [1.06, 4.72, 22.89], [4.8, 1.88, 23.62], [0.45, 0.48, 24.18], [3.29, 5.29, 24.26], [0.65, 3.43, 25.19], [3.79, 2.21, 25.32], [2.06, 1.43, 25.02], [4.85, 7.12, 7.18], [0.84, 6.28, 7.01], [3.43, 10.84, 7.11], [0.43, 9.0, 8.11], [3.29, 8.04, 8.16], [1.88, 6.67, 8.65], [3.89, 9.56, 9.42], [2.34, 10.84, 9.95], [5.21, 6.21, 9.87], [2.39, 8.07, 10.97], [5.17, 9.12, 11.02], [1.05, 10.37, 11.49], [4.69, 7.54, 12.27], [0.54, 6.25, 12.76], [3.33, 10.94, 12.82], [0.47, 9.03, 13.77], [3.39, 8.02, 13.84], [1.83, 6.73, 14.32], [3.88, 9.58, 15.13], [2.31, 10.88, 15.61], [5.24, 6.18, 15.68], [2.38, 8.09, 16.62], [5.17, 9.1, 16.69], [1.02, 10.39, 17.17], [4.69, 7.54, 17.98], [0.54, 6.25, 18.46], [3.33, 10.94, 18.53], [0.47, 9.03, 19.48], [3.39, 8.02, 19.54], [1.83, 6.73, 20.03], [3.9, 9.63, 20.76], [2.3, 10.84, 21.28], [5.25, 6.2, 21.34], [2.33, 8.06, 22.43], [5.17, 9.17, 22.34], [1.01, 10.46, 22.85], [4.75, 7.6, 23.58], [0.44, 6.25, 24.17], [3.23, 10.99, 24.17], [0.58, 9.23, 25.21], [3.71, 8.1, 25.2], [2.01, 7.26, 25.0], [4.85, 12.83, 7.18], [0.84, 11.99, 7.01], [3.43, 16.55, 7.11], [0.43, 14.71, 8.11], [3.29, 13.75, 8.16], [1.88, 12.38, 8.65], [3.89, 15.27, 9.42], [2.34, 16.54, 9.95], [5.21, 11.92, 9.87], [2.39, 13.78, 10.97], [5.17, 14.83, 11.02], [1.05, 16.08, 11.49], [4.69, 13.25, 12.27], [0.54, 11.96, 12.76], [3.33, 16.65, 12.82], [0.47, 14.74, 13.77], [3.39, 13.73, 13.84], [1.83, 12.44, 14.32], [3.88, 15.29, 15.13], [2.31, 16.58, 15.61], [5.24, 11.89, 15.68], [2.38, 13.8, 16.62], [5.17, 14.81, 16.69], [1.02, 16.1, 17.17], [4.69, 13.25, 17.98], [0.54, 11.96, 18.46], [3.33, 16.65, 18.53], [0.47, 14.74, 19.48], [3.39, 13.73, 19.54], [1.83, 12.44, 20.03], [3.89, 15.31, 20.79], [2.33, 16.58, 21.31], [5.23, 11.92, 21.34], [2.35, 13.77, 22.37], [5.16, 14.84, 22.36], [1.04, 16.08, 22.85], [4.65, 13.31, 23.65], [0.38, 11.95, 24.16], [3.29, 16.6, 24.23], [0.61, 14.79, 25.16], [3.59, 13.58, 25.34], [1.9, 12.7, 25.29], [4.52, 0.66, 46.75], [0.57, 0.66, 44.79], [3.53, 2.37, 44.89], [2.53, 0.66, 43.76], [5.4, 2.37, 43.62], [4.42, 0.66, 42.46], [1.64, 2.37, 42.51], [3.54, 2.38, 40.4], [0.68, 0.66, 40.4], [5.42, 2.38, 38.29], [2.57, 0.66, 38.29], [1.63, 2.38, 37.15], [4.49, 0.66, 37.15], [3.55, 2.38, 36.01], [0.7, 0.66, 36.01], [2.59, 0.66, 33.89], [5.44, 2.38, 33.89], [4.54, 0.66, 31.89], [1.65, 2.36, 31.87], [0.75, 0.67, 30.61], [3.58, 2.37, 30.67], [2.7, 0.66, 29.45], [5.47, 2.38, 29.49], [4.87, 0.66, 27.52], [4.52, 4.09, 46.75], [0.57, 4.09, 44.79], [3.53, 5.8, 44.89], [2.53, 4.09, 43.76], [5.4, 5.8, 43.62], [4.42, 4.09, 42.46], [1.64, 5.8, 42.51], [3.54, 5.8, 40.4], [0.68, 4.09, 40.4], [5.42, 5.8, 38.29], [2.57, 4.09, 38.29], [1.63, 5.8, 37.15], [4.49, 4.09, 37.15], [3.55, 5.8, 36.01], [0.7, 4.09, 36.01], [2.59, 4.09, 33.89], [5.44, 5.8, 33.89], [4.54, 4.08, 31.9], [1.65, 5.82, 31.88], [0.73, 4.08, 30.58], [3.57, 5.8, 30.69], [2.68, 4.09, 29.6], [5.46, 5.79, 29.53], [4.2, 4.09, 27.48], [4.52, 7.51, 46.75], [0.57, 7.51, 44.79], [3.53, 9.22, 44.89], [2.53, 7.51, 43.76], [5.4, 9.22, 43.62], [4.42, 7.51, 42.46], [1.64, 9.22, 42.51], [3.54, 9.23, 40.4], [0.68, 7.51, 40.4], [5.42, 9.23, 38.29], [2.57, 7.51, 38.29], [1.63, 9.23, 37.15], [4.49, 7.51, 37.15], [3.55, 9.23, 36.01], [0.7, 7.51, 36.01], [2.59, 7.51, 33.89], [5.44, 9.23, 33.89], [4.53, 7.53, 31.88], [1.65, 9.23, 31.84], [0.75, 7.51, 30.61], [3.57, 9.22, 30.64], [2.69, 7.5, 29.47], [5.47, 9.23, 29.49], [4.8, 7.45, 27.62], [4.52, 10.94, 46.75], [0.57, 10.94, 44.79], [3.53, 12.65, 44.89], [2.53, 10.94, 43.76], [5.4, 12.65, 43.62], [4.42, 10.94, 42.46], [1.64, 12.65, 42.51], [3.54, 12.65, 40.4], [0.68, 10.94, 40.4], [5.42, 12.65, 38.29], [2.57, 10.94, 38.29], [1.63, 12.65, 37.15], [4.49, 10.94, 37.15], [3.55, 12.65, 36.01], [0.7, 10.94, 36.01], [2.59, 10.94, 33.89], [5.44, 12.65, 33.89], [4.54, 10.94, 31.86], [1.64, 12.64, 31.85], [0.74, 10.94, 30.56], [3.58, 12.65, 30.66], [2.69, 10.95, 29.49], [5.47, 12.66, 29.43], [4.46, 10.85, 27.47], [4.52, 14.36, 46.75], [0.57, 14.36, 44.79], [3.53, 16.07, 44.89], [2.53, 14.36, 43.76], [5.4, 16.07, 43.62], [4.42, 14.36, 42.46], [1.64, 16.07, 42.51], [3.54, 16.08, 40.4], [0.68, 14.36, 40.4], [5.42, 16.08, 38.29], [2.57, 14.36, 38.29], [1.63, 16.08, 37.15], [4.49, 14.36, 37.15], [3.55, 16.08, 36.01], [0.7, 14.36, 36.01], [2.59, 14.36, 33.89], [5.44, 16.08, 33.89], [4.53, 14.36, 31.88], [1.65, 16.08, 31.87], [0.73, 14.36, 30.59], [3.57, 16.09, 30.68], [2.67, 14.36, 29.57], [5.48, 16.1, 29.54], [4.42, 14.54, 27.64]], "relaxed_positions_A": [[4.85, 1.41, 7.18], [0.84, 0.58, 7.01], [3.43, 5.13, 7.11], [0.43, 3.29, 8.11], [3.29, 2.33, 8.16], [1.88, 0.96, 8.65], [3.89, 3.85, 9.42], [2.34, 5.13, 9.95], [5.21, 0.5, 9.87], [2.39, 2.36, 10.97], [5.17, 3.42, 11.02], [1.05, 4.66, 11.49], [4.69, 1.83, 12.27], [0.54, 0.54, 12.76], [3.33, 5.24, 12.82], [0.47, 3.33, 13.77], [3.39, 2.31, 13.84], [1.83, 1.02, 14.32], [3.88, 3.88, 15.13], [2.31, 5.17, 15.61], [5.24, 0.47, 15.68], [2.38, 2.38, 16.62], [5.17, 3.39, 16.69], [1.02, 4.69, 17.17], [4.69, 1.83, 17.98], [0.54, 0.54, 18.46], [3.33, 5.24, 18.53], [0.47, 3.33, 19.48], [3.39, 2.31, 19.54], [1.83, 1.02, 20.03], [3.9, 3.88, 20.85], [2.32, 5.16, 21.31], [5.24, 0.49, 21.39], [2.39, 2.38, 22.37], [5.18, 3.43, 22.43], [1.05, 4.72, 22.9], [4.7, 1.87, 23.72], [0.46, 0.51, 24.24], [3.26, 5.28, 24.3], [0.65, 3.33, 25.2], [3.59, 2.23, 25.37], [1.96, 1.25, 25.44], [4.85, 7.12, 7.18], [0.84, 6.28, 7.01], [3.43, 10.84, 7.11], [0.43, 9.0, 8.11], [3.29, 8.04, 8.16], [1.88, 6.67, 8.65], [3.89, 9.56, 9.42], [2.34, 10.84, 9.95], [5.21, 6.21, 9.87], [2.39, 8.07, 10.97], [5.17, 9.12, 11.02], [1.05, 10.37, 11.49], [4.69, 7.54, 12.27], [0.54, 6.25, 12.76], [3.33, 10.94, 12.82], [0.47, 9.03, 13.77], [3.39, 8.02, 13.84], [1.83, 6.73, 14.32], [3.88, 9.58, 15.13], [2.31, 10.88, 15.61], [5.24, 6.18, 15.68], [2.38, 8.09, 16.62], [5.17, 9.1, 16.69], [1.02, 10.39, 17.17], [4.69, 7.54, 17.98], [0.54, 6.25, 18.46], [3.33, 10.94, 18.53], [0.47, 9.03, 19.48], [3.39, 8.02, 19.54], [1.83, 6.73, 20.03], [3.88, 9.59, 20.84], [2.31, 10.87, 21.29], [5.24, 6.19, 21.38], [2.36, 8.08, 22.34], [5.16, 9.13, 22.4], [1.03, 10.41, 22.87], [4.67, 7.58, 23.69], [0.43, 6.24, 24.24], [3.24, 10.94, 24.22], [0.57, 9.07, 25.19], [3.51, 8.02, 25.28], [1.91, 7.01, 25.44], [4.85, 12.83, 7.18], [0.84, 11.99, 7.01], [3.43, 16.55, 7.11], [0.43, 14.71, 8.11], [3.29, 13.75, 8.16], [1.88, 12.38, 8.65], [3.89, 15.27, 9.42], [2.34, 16.54, 9.95], [5.21, 11.92, 9.87], [2.39, 13.78, 10.97], [5.17, 14.83, 11.02], [1.05, 16.08, 11.49], [4.69, 13.25, 12.27], [0.54, 11.96, 12.76], [3.33, 16.65, 12.82], [0.47, 14.74, 13.77], [3.39, 13.73, 13.84], [1.83, 12.44, 14.32], [3.88, 15.29, 15.13], [2.31, 16.58, 15.61], [5.24, 11.89, 15.68], [2.38, 13.8, 16.62], [5.17, 14.81, 16.69], [1.02, 16.1, 17.17], [4.69, 13.25, 17.98], [0.54, 11.96, 18.46], [3.33, 16.65, 18.53], [0.47, 14.74, 19.48], [3.39, 13.73, 19.54], [1.83, 12.44, 20.03], [3.89, 15.3, 20.84], [2.32, 16.58, 21.31], [5.23, 11.9, 21.36], [2.36, 13.79, 22.34], [5.17, 14.84, 22.4], [1.04, 16.12, 22.9], [4.67, 13.28, 23.68], [0.42, 11.92, 24.2], [3.27, 16.66, 24.28], [0.61, 14.74, 25.16], [3.53, 13.61, 25.3], [1.9, 12.63, 25.41], [4.55, 0.67, 46.71], [0.6, 0.67, 44.75], [3.56, 2.38, 44.85], [2.56, 0.67, 43.72], [5.43, 2.38, 43.58], [4.45, 0.67, 42.42], [1.67, 2.38, 42.47], [3.57, 2.38, 40.36], [0.71, 0.67, 40.36], [5.45, 2.38, 38.25], [2.6, 0.67, 38.25], [1.66, 2.38, 37.11], [4.52, 0.67, 37.11], [3.58, 2.38, 35.97], [0.73, 0.67, 35.97], [2.61, 0.67, 33.85], [5.47, 2.38, 33.85], [4.55, 0.68, 31.75], [1.68, 2.36, 31.73], [0.77, 0.67, 30.58], [3.6, 2.39, 30.63], [2.72, 0.67, 29.4], [5.49, 2.37, 29.45], [4.78, 0.63, 27.62], [4.55, 4.09, 46.71], [0.6, 4.09, 44.75], [3.56, 5.8, 44.85], [2.56, 4.09, 43.72], [5.43, 5.8, 43.58], [4.45, 4.09, 42.42], [1.67, 5.8, 42.47], [3.57, 5.8, 40.36], [0.71, 4.09, 40.36], [5.45, 5.8, 38.25], [2.6, 4.09, 38.25], [1.66, 5.8, 37.11], [4.52, 4.09, 37.11], [3.58, 5.8, 35.97], [0.73, 4.09, 35.97], [2.61, 4.09, 33.85], [5.47, 5.8, 33.85], [4.57, 4.09, 31.76], [1.68, 5.82, 31.73], [0.76, 4.08, 30.53], [3.6, 5.79, 30.64], [2.7, 4.09, 29.57], [5.5, 5.79, 29.46], [4.29, 4.09, 27.53], [4.55, 7.52, 46.71], [0.6, 7.52, 44.75], [3.56, 9.23, 44.85], [2.56, 7.51, 43.72], [5.43, 9.23, 43.58], [4.45, 7.52, 42.42], [1.67, 9.23, 42.47], [3.57, 9.23, 40.36], [0.71, 7.52, 40.36], [5.45, 9.23, 38.25], [2.6, 7.52, 38.25], [1.66, 9.23, 37.11], [4.52, 7.52, 37.11], [3.58, 9.23, 35.97], [0.73, 7.52, 35.97], [2.61, 7.52, 33.85], [5.47, 9.23, 33.85], [4.55, 7.52, 31.74], [1.68, 9.22, 31.72], [0.77, 7.51, 30.58], [3.59, 9.23, 30.63], [2.7, 7.5, 29.43], [5.49, 9.23, 29.49], [4.73, 7.51, 27.7], [4.55, 10.94, 46.71], [0.6, 10.94, 44.75], [3.56, 12.65, 44.85], [2.56, 10.94, 43.72], [5.43, 12.65, 43.58], [4.45, 10.94, 42.42], [1.67, 12.65, 42.47], [3.57, 12.65, 40.36], [0.71, 10.94, 40.36], [5.45, 12.65, 38.25], [2.6, 10.94, 38.25], [1.66, 12.65, 37.11], [4.52, 10.94, 37.11], [3.58, 12.65, 35.97], [0.73, 10.94, 35.97], [2.61, 10.94, 33.85], [5.47, 12.65, 33.85], [4.56, 10.93, 31.74], [1.66, 12.64, 31.74], [0.76, 10.95, 30.54], [3.59, 12.65, 30.65], [2.71, 10.95, 29.49], [5.48, 12.66, 29.44], [4.52, 10.87, 27.55], [4.55, 14.37, 46.71], [0.6, 14.37, 44.75], [3.56, 16.08, 44.85], [2.56, 14.36, 43.72], [5.43, 16.08, 43.58], [4.45, 14.36, 42.42], [1.67, 16.08, 42.47], [3.57, 16.08, 40.36], [0.71, 14.37, 40.36], [5.45, 16.08, 38.25], [2.6, 14.37, 38.25], [1.66, 16.08, 37.11], [4.52, 14.37, 37.11], [3.58, 16.08, 35.97], [0.73, 14.37, 35.97], [2.61, 14.37, 33.85], [5.47, 16.08, 33.85], [4.56, 14.37, 31.77], [1.68, 16.1, 31.75], [0.76, 14.37, 30.57], [3.59, 16.08, 30.66], [2.69, 14.37, 29.58], [5.49, 16.09, 29.53], [4.43, 14.49, 27.68]], "largest_force_eV_per_A": 0.189}, "notes_on_the_results": {"warnings": ["Alone, the slab of RbTmO₂ has states deep in its gap, as a face that isn't fully reconstructed does. Its bare levels, the dipole and the work may therefore be far from a real surface's, and so may the line-up where the crystals hardly bond.", "Alone, the slab of RbTmO₂ has rearranged, moving an atom of Rb by 2.2 Å. Its bare levels are that slab's, and the work is measured against it."]}, "run_times": ["structure search with the learned potential PET-MAD and D3 (246 atoms): 601 s on 16 vCPUs (Intel Xeon).", "r²SCAN+rVV10 potentials and edges of a bulk crystal in our DFT code, 2 runs (4 to 12 atoms): 5 s each on 16 vCPUs (AMD EPYC).", "HSE06 band edges of a bulk crystal in our DFT code (12 atoms): 12 s on 16 vCPUs (AMD EPYC).", "HSE06 band edges of a bulk crystal in our DFT code (4 atoms): 40 s on 16 vCPUs (AMD EPYC).", "r²SCAN+rVV10 relaxation of a slab in our DFT code, 5 runs (126 to 246 atoms): 148 to 3,908 s each on 16 vCPUs (Intel Xeon).", "r²SCAN+rVV10 single point of a slab in our DFT code, 5 runs (126 to 246 atoms): 100 to 1,703 s each on 16 vCPUs (Intel Xeon).", "r²SCAN+rVV10 relaxation of a slab in our DFT code (120 atoms): 1,543 s on 16 vCPUs (Intel Xeon).", "r²SCAN+rVV10 single point of a slab in our DFT code (120 atoms): 647 s on 16 vCPUs (Intel Xeon).", "r²SCAN+rVV10 relaxation of a slab in our DFT code (246 atoms): 3,011 s on 60 vCPUs (Intel Xeon).", "r²SCAN+rVV10 single point of a slab in our DFT code (246 atoms): 1,020 s on 60 vCPUs (Intel Xeon)."]}